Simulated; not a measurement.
{"material": "Fm-3m TiN(100) on C2/m MgV₂O₆(201)", "family": "metals on semiconductors and insulators", "design": {"substrate": "MgV2O6", "film": "TiN", "fit": 1}, "method": "One abrupt interface between two stoichiometric slabs in vacuum, at 0 K, with the film strained to the substrate. Indices are on the axes of each space group's standard setting. Each crystal was relaxed beforehand in r²SCAN+rVV10 in VASP. The learned potential PET-MAD ranked its faces and endings, and with D3 chose the arrangement, and but for magnetic metals and some other magnets set the film's thinning and inner displacements and each slab's far face, which DFT holds as they are. r²SCAN+rVV10 in our DFT code (PAW, 480 eV, dipole correction) relaxed up to 6 Å on each side of the interface, and the same atoms of each slab alone, for up to three pairs of endings. The values are those of the pair with the highest work of separation less the cost of its two cuts, which is the potential's less what the bare slabs gain in DFT. Band edges are those of the unstrained bulk crystals in HSE06, plus any spin–orbit shift from r²SCAN in VASP, lined up by the atoms' potentials in each slab's middle, and followed to the interface along any field there.", "check_against_measurements": {"summary": "The barriers were compared with published measurements on 249 pairs, whatever face was measured and with a pair's two barriers related by its measured gap, and were 0.45 eV off for electrons and 0.53 for holes (root mean square), with the largest misses on wide gaps. Their differences between two substrates under one metal beat predicting none, though for electrons only narrowly without the gaps of over 5 eV, but those between two metals on one substrate didn't: they were 0.44 eV off against 0.38, though 70% of those measured at 0.2 eV or more had the right sign. The works were compared with those of 62 pairs, mostly from liquid drops on ceramics or glass and then raised by 28% (the median by which the solid metals' calculated surface energies exceed their liquids' measured surface tensions), and were 0.76 J/m² too high on average, most of all on nitrides, SiC and diamond, and their differences were worse than predicting none (1.04 against 0.54 J/m²). The dipole is unchecked. Where two metals' barriers were calculated to differ by 0.65 eV or more, the measured difference was typically a third of that, so a ranking of metals is the calculation's, and may not hold in real contacts. The 25 electron barriers that were calculated at 0.6 eV or less, with 1.5 eV or more for holes, were 0.5 eV too low on average. About a fifth of the library was added after this comparison: most of its magnets, ordered alloys and semimetals, every crystal of over 24 atoms, and those with Pr, Nd or a noble gas. Eleven electron barriers with those metals, seven of them Cr's, were then 0.77 eV off, or 0.43 without Cr on BN, which was 2.2 eV too low. Three more were stopped unfinished.", "properties": {"electron barrier": {"bar": "missed, with an error in a change of substrate of 0.63 eV, against a bar of 0.40 and 1.31 for predicting no change", "least_change_taken_as_resolved": "0.65 eV"}, "hole barrier": {"bar": "missed, with an error in a change of substrate of 0.80 eV, against a bar of 0.40 and 1.71 for predicting no change", "least_change_taken_as_resolved": "0.8 eV"}}, "failed": {"a barrier's change between two metals on one substrate": "an error of 0.44 eV, against a bar of 0.40 and 0.38 for predicting no change", "work of separation": "an error in a change of 1.04 J/m², against a bar of 0.45 and 0.54 for predicting no change"}}, "known_limit": "Against measurements of liquid metals on crystals with a gap, this method's works of separation did worse than predicting no change. They are those of ideal, clean faces, and can be many times the measured ones, above all on diamond, SiC and nitrides. Our DFT code often warns that a k-mesh, which is shifted off Γ, lacks the crystal's symmetry. For 107 bulk crystals with that warning, the HSE06 gaps were within 0.1 eV of VASP's. Its effect on the slabs is untested.", "warnings": ["Nothing tests how far the two crystals would react in time, or whether this interface could be grown. Other faces, endings or oxygen contents can give very different values."], "caution": "Some of these results are doubtful; see the notes after them.", "substrate": {"formula": "MgV2O6", "space_group": "C2/m", "lattice_lengths_A": [9.242, 3.469, 6.634], "face": "(201)", "cells_in_the_ending": 1, "outer_planes_before_relaxing": "O, O at 1.0 Å, MgV₂O at 1.7 Å, O at 1.9 Å", "on_the_relaxed_bare_face": "each element's outermost atom lies at a depth of 0.0 Å for O, 1.5 Å for V and 2.2 Å for Mg", "hse06_gap_eV": 3.98, "r2scan_rvv10_gap_without_spin_orbit_coupling_eV": 2.85, "spin_orbit_coupling_included": false, "bare_ionisation_energy_eV": 9.56, "bare_electron_affinity_eV": 5.57}, "film": {"formula": "TiN", "space_group": "Fm-3m", "lattice_lengths_A": [4.233, 4.233, 4.233], "face": "(100)", "cells_in_the_ending": 1, "outer_planes_before_relaxing": "TiN, TiN at 2.1 Å", "on_the_relaxed_bare_face": "each element's outermost atom lies at a depth of 0.0 Å for N and 0.2 Å for Ti", "note": "The lattice lengths are the unstrained crystal's, and the bare levels the strained film's.", "bare_work_function_eV": 2.91}, "fit": "7 cells of TiN(100) on 2 of MgV₂O₆(201), with [013] along [010], in 65.8 Å² and 210 atoms; the film is strained by +4.7% and +0.2% in the plane and −0.7% along its normal", "values": {"electron_barrier_eV": 0.45, "hole_barrier_eV": 3.53, "work_of_separation_J_per_m2": 1.19, "shortest_distance_across_A": 1.83, "interface_dipole_eV": -3.12}, "standard_errors": {"electron_barrier_eV": 0.2, "hole_barrier_eV": 0.2, "interface_dipole_eV": 0.2}, "definitions": {"electron_barrier_eV": "The substrate's conduction edge less the Fermi level.", "hole_barrier_eV": "The Fermi level less the substrate's valence edge.", "work_of_separation_J_per_m2": "The energy to part the interface into two relaxed slabs, with the film still strained.", "shortest_distance_across_A": "The shortest distance between an atom of the substrate and one of the film.", "interface_dipole_eV": "How far joining raises the film's levels against the substrate's, from where a common vacuum level puts them.", "standard_errors": "Rough allowances for tied endings, a field in a slab, charge in r²SCAN's bands or a semimetal's gap on the k-mesh. They aren't statistical, and leave out the method's own error."}, "search": ["the learned potential PET-MAD, with D3's dispersion, relaxed 32 placings, and has a work of separation of 1.29 J/m² for this one", "MgV₂O₆ ends, before relaxing and in one cell of its face, in O, O at 1.0 Å, MgV₂O at 1.7 Å, O at 1.9 Å", "TiN ends, before relaxing and in one cell of its face, in TiN, TiN at 2.1 Å"], "other_endings": [], "bonding": "shortest distance across 1.83 Å (Ti–O, the film's atom first); contacts within 1.17 times their covalent radii and 0.7 Å of both atoms' shortest: Ti–O 7.6 per nm² at 1.83–2.18 Å", "structure": {"cell_A": [[-6.938, 0.0, 0.0], [1.734, -9.483, 0.0], [0.0, 0.0, 48.0]], "symbols": "O O O V Mg V O O O O O O V Mg V O O O O O O V Mg V O O O O O O V Mg V O O O O O O V Mg V O O O O O O V Mg V O O O O O O V Mg V O O O O O O V Mg V O O O O O O V Mg V O O O O O O V Mg V O O O O O O V Mg V O O O O O O V Mg V O O O O O O V Mg V O O O O O O V Mg V O O O Ti N Ti N Ti N Ti N Ti N Ti N Ti N Ti N Ti N Ti N Ti N Ti N Ti N Ti N Ti N Ti N Ti N Ti N Ti N Ti N Ti N Ti N Ti N Ti N Ti N Ti N Ti N Ti N Ti N Ti N Ti N Ti N Ti N Ti N Ti N Ti N Ti N Ti N Ti N Ti N Ti N Ti N", "substrate_atoms": 126, "positions_from_the_learned_potential_A": [[-5.2, -4.19, 7.38], [-5.2, -8.97, 8.61], [-5.2, -1.51, 8.85], [-5.2, -3.77, 8.89], [-5.2, -7.23, 9.58], [-0.0, -1.02, 9.25], [0.0, -3.13, 9.17], [-5.2, -5.27, 9.76], [0.0, -7.59, 10.49], [0.0, -0.79, 10.91], [-5.2, -3.1, 11.51], [-0.0, -5.17, 11.97], [0.0, -7.28, 12.17], [-5.2, -1.21, 12.14], [-5.2, -4.59, 12.19], [-5.2, -6.79, 12.33], [-0.0, -8.8, 12.86], [0.0, -1.67, 13.38], [-5.2, -4.34, 13.85], [-0.0, -6.68, 14.42], [-5.2, -8.73, 14.92], [0.0, -1.37, 15.03], [0.0, -4.78, 15.1], [0.0, -8.18, 15.16], [-5.2, -0.83, 15.27], [0.0, -2.88, 15.77], [-5.2, -5.22, 16.34], [0.0, -7.89, 16.81], [-0.0, -0.74, 17.38], [-5.2, -2.79, 17.88], [-5.2, -4.92, 17.99], [-5.2, -8.32, 18.06], [0.0, -2.25, 18.12], [0.0, -4.38, 18.23], [-5.2, -6.42, 18.73], [0.0, -8.76, 19.3], [0.0, -1.95, 19.77], [-5.2, -4.29, 20.34], [-0.0, -6.34, 20.84], [0.0, -8.47, 20.95], [-5.2, -2.39, 21.02], [-5.2, -5.79, 21.09], [-5.2, -7.92, 21.19], [-5.2, -0.49, 21.69], [0.0, -2.83, 22.26], [-5.2, -5.53, 22.77], [0.03, -7.78, 23.35], [-0.02, -0.44, 23.75], [-0.0, -2.49, 23.86], [0.01, -5.82, 23.84], [0.02, -9.33, 23.93], [-5.22, -2.0, 24.11], [0.02, -4.0, 24.75], [-4.83, -6.6, 25.45], [0.08, -9.08, 25.66], [0.04, -1.85, 26.63], [-5.14, -4.22, 26.68], [-5.07, -6.1, 26.99], [-1.74, -9.4, 26.35], [-0.05, -3.52, 26.74], [-0.01, -5.93, 27.03], [-5.25, -7.61, 28.02], [-0.06, -3.81, 28.4], [-1.73, -4.19, 7.38], [-1.73, -8.97, 8.61], [-1.73, -1.51, 8.85], [-1.74, -3.77, 8.89], [-1.73, -7.23, 9.58], [-3.47, -1.02, 9.25], [-3.47, -3.13, 9.17], [-1.73, -5.27, 9.76], [-3.47, -7.59, 10.49], [-3.47, -0.79, 10.91], [-1.74, -3.1, 11.51], [-3.47, -5.17, 11.97], [-3.47, -7.28, 12.17], [-1.73, -1.21, 12.14], [-1.74, -4.59, 12.19], [-1.73, -6.79, 12.33], [-3.47, -8.8, 12.86], [-3.47, -1.67, 13.38], [-1.73, -4.34, 13.85], [-3.47, -6.68, 14.42], [-1.73, -8.73, 14.92], [-3.47, -1.37, 15.03], [-3.47, -4.78, 15.1], [-3.47, -8.18, 15.16], [-1.73, -0.83, 15.27], [-3.47, -2.88, 15.77], [-1.73, -5.22, 16.34], [-3.47, -7.89, 16.81], [-3.47, -0.74, 17.38], [-1.73, -2.79, 17.88], [-1.73, -4.92, 17.99], [-1.73, -8.32, 18.06], [-3.47, -2.25, 18.12], [-3.47, -4.38, 18.23], [-1.73, -6.42, 18.73], [-3.47, -8.76, 19.3], [-3.47, -1.95, 19.77], [-1.73, -4.29, 20.34], [-3.47, -6.34, 20.84], [-3.47, -8.47, 20.95], [-1.73, -2.39, 21.02], [-1.73, -5.79, 21.09], [-1.73, -7.92, 21.19], [-1.73, -0.49, 21.69], [-3.47, -2.83, 22.26], [-1.73, -5.53, 22.78], [-3.5, -7.86, 23.27], [-3.46, -0.33, 23.85], [-3.47, -2.54, 23.9], [-3.44, -5.97, 23.97], [-3.49, -9.37, 23.93], [-1.73, -2.04, 24.15], [-3.5, -4.06, 24.63], [-2.0, -6.7, 25.48], [-3.56, -9.12, 25.66], [-3.51, -1.85, 26.03], [-1.83, -3.94, 26.62], [-1.67, -6.51, 27.09], [-5.22, -9.23, 26.7], [-3.49, -3.38, 26.73], [-3.18, -5.84, 27.89], [-1.56, -8.12, 27.87], [-3.76, -2.9, 28.32], [-2.15, -3.7, 40.47], [-4.26, -3.02, 40.62], [-4.26, -3.02, 38.49], [-2.15, -3.7, 38.51], [-2.16, -3.7, 36.42], [-4.26, -3.02, 36.4], [-4.26, -3.03, 34.32], [-2.15, -3.7, 34.34], [-2.17, -3.74, 32.24], [-4.25, -3.02, 32.23], [-4.24, -2.96, 30.15], [-2.15, -3.7, 30.23], [-0.67, -6.41, 40.47], [-2.77, -5.73, 40.62], [-2.77, -5.73, 38.49], [-0.67, -6.41, 38.51], [-0.67, -6.41, 36.42], [-2.77, -5.73, 36.4], [-2.79, -5.74, 34.3], [-0.67, -6.41, 34.31], [-0.68, -6.42, 32.18], [-2.79, -5.73, 32.17], [-2.88, -5.68, 30.06], [-0.69, -6.39, 30.07], [0.82, -9.12, 40.47], [-1.28, -8.44, 40.62], [-1.29, -8.44, 38.49], [0.82, -9.12, 38.51], [0.82, -9.12, 36.42], [-1.29, -8.44, 36.4], [-1.29, -8.43, 34.29], [0.82, -9.11, 34.32], [0.75, -9.07, 32.22], [-1.3, -8.42, 32.15], [-1.39, -8.39, 30.04], [0.84, -9.19, 30.12], [-6.36, -2.35, 40.47], [-1.53, -1.67, 40.62], [-1.53, -1.67, 38.49], [-6.37, -2.35, 38.51], [-6.37, -2.34, 36.42], [-1.53, -1.67, 36.4], [-1.55, -1.66, 34.3], [-6.37, -2.35, 34.34], [-6.34, -2.38, 32.27], [-1.53, -1.67, 32.22], [-1.49, -1.68, 30.28], [-6.34, -2.27, 30.25], [-4.88, -5.06, 40.47], [-0.05, -4.38, 40.62], [-0.05, -4.38, 38.49], [-4.88, -5.05, 38.51], [-4.88, -5.05, 36.42], [-0.05, -4.38, 36.4], [-0.03, -4.39, 34.32], [-4.88, -5.06, 34.32], [-4.89, -5.09, 32.2], [-0.04, -4.39, 32.22], [-0.03, -4.42, 30.14], [-4.9, -5.07, 30.11], [-3.39, -7.77, 40.47], [-5.5, -7.09, 40.62], [-5.5, -7.09, 38.49], [-3.39, -7.76, 38.51], [-3.4, -7.76, 36.42], [-5.5, -7.09, 36.4], [-5.51, -7.09, 34.29], [-3.4, -7.76, 34.32], [-3.37, -7.73, 32.22], [-5.51, -7.1, 32.16], [-5.46, -7.22, 30.0], [-3.41, -7.78, 30.14], [-3.64, -0.99, 40.47], [-5.74, -0.31, 40.62], [-5.75, -0.31, 38.49], [-3.64, -0.99, 38.51], [-3.64, -0.99, 36.42], [-5.75, -0.31, 36.4], [-5.73, -0.31, 34.32], [-3.64, -0.99, 34.33], [-3.62, -0.96, 32.24], [-5.75, -0.3, 32.24], [-5.75, -0.32, 30.31], [-3.67, -0.93, 30.16]], "relaxed_positions_A": [[-5.2, -4.19, 7.38], [-5.2, -8.97, 8.61], [-5.2, -1.51, 8.85], [-5.2, -3.77, 8.89], [-5.2, -7.23, 9.58], [-0.0, -1.02, 9.25], [0.0, -3.13, 9.17], [-5.2, -5.27, 9.76], [0.0, -7.59, 10.49], [0.0, -0.79, 10.91], [-5.2, -3.1, 11.51], [-0.0, -5.17, 11.97], [0.0, -7.28, 12.17], [-5.2, -1.21, 12.14], [-5.2, -4.59, 12.19], [-5.2, -6.79, 12.33], [-0.0, -8.8, 12.86], [0.0, -1.67, 13.38], [-5.2, -4.34, 13.85], [0.0, -6.68, 14.42], [-5.2, -8.73, 14.92], [0.0, -1.37, 15.03], [0.0, -4.78, 15.1], [0.0, -8.18, 15.16], [-5.2, -0.83, 15.27], [0.0, -2.88, 15.77], [-5.2, -5.22, 16.34], [0.0, -7.89, 16.81], [0.0, -0.74, 17.38], [-5.2, -2.79, 17.88], [-5.2, -4.92, 17.99], [-5.2, -8.32, 18.06], [0.0, -2.25, 18.12], [0.0, -4.38, 18.23], [-5.2, -6.42, 18.73], [0.0, -8.76, 19.3], [0.0, -1.95, 19.77], [-5.2, -4.29, 20.34], [0.0, -6.34, 20.84], [0.0, -8.47, 20.95], [-5.2, -2.39, 21.02], [-5.2, -5.79, 21.09], [-5.2, -7.92, 21.19], [-5.2, -0.49, 21.69], [0.0, -2.83, 22.26], [-5.21, -5.52, 22.75], [0.03, -7.78, 23.31], [-0.02, -0.47, 23.78], [-0.01, -2.48, 23.87], [0.02, -5.85, 23.91], [0.01, -9.33, 23.91], [-5.21, -2.0, 24.1], [0.01, -4.0, 24.78], [-4.91, -6.59, 25.42], [0.06, -9.05, 25.65], [0.03, -1.83, 26.59], [-5.14, -4.24, 26.69], [-5.08, -6.1, 26.98], [-1.74, -9.41, 26.32], [-0.06, -3.5, 26.72], [-0.02, -5.95, 27.07], [-5.24, -7.61, 28.03], [-0.02, -3.8, 28.39], [-1.73, -4.19, 7.38], [-1.73, -8.97, 8.61], [-1.73, -1.51, 8.85], [-1.74, -3.77, 8.89], [-1.73, -7.23, 9.58], [-3.47, -1.02, 9.25], [-3.47, -3.13, 9.17], [-1.73, -5.27, 9.76], [-3.47, -7.59, 10.49], [-3.47, -0.79, 10.91], [-1.74, -3.1, 11.51], [-3.47, -5.17, 11.97], [-3.47, -7.28, 12.17], [-1.73, -1.21, 12.14], [-1.74, -4.59, 12.19], [-1.73, -6.79, 12.33], [-3.47, -8.8, 12.86], [-3.47, -1.67, 13.38], [-1.73, -4.34, 13.85], [-3.47, -6.68, 14.42], [-1.73, -8.73, 14.92], [-3.47, -1.37, 15.03], [-3.47, -4.78, 15.1], [-3.47, -8.18, 15.16], [-1.73, -0.83, 15.27], [-3.47, -2.88, 15.77], [-1.73, -5.22, 16.34], [-3.47, -7.89, 16.81], [-3.47, -0.74, 17.38], [-1.73, -2.79, 17.88], [-1.73, -4.92, 17.99], [-1.73, -8.32, 18.06], [-3.47, -2.25, 18.12], [-3.47, -4.38, 18.23], [-1.73, -6.42, 18.73], [-3.47, -8.76, 19.3], [-3.47, -1.95, 19.77], [-1.73, -4.29, 20.34], [-3.47, -6.34, 20.84], [-3.47, -8.47, 20.95], [-1.73, -2.39, 21.02], [-1.73, -5.79, 21.09], [-1.73, -7.92, 21.19], [-1.73, -0.49, 21.69], [-3.47, -2.83, 22.26], [-1.72, -5.53, 22.77], [-3.5, -7.85, 23.24], [-3.46, -0.33, 23.87], [-3.47, -2.57, 23.92], [-3.43, -6.0, 24.0], [-3.49, -9.37, 23.91], [-1.74, -2.04, 24.14], [-3.5, -4.09, 24.65], [-1.98, -6.67, 25.47], [-3.55, -9.09, 25.65], [-3.52, -1.87, 26.03], [-1.83, -3.92, 26.67], [-1.66, -6.55, 27.1], [-5.22, -9.19, 26.65], [-3.5, -3.39, 26.75], [-3.15, -5.86, 27.9], [-1.58, -8.16, 27.87], [-3.78, -2.89, 28.34], [-2.15, -3.72, 40.47], [-4.26, -3.04, 40.63], [-4.26, -3.04, 38.49], [-2.15, -3.72, 38.51], [-2.16, -3.71, 36.42], [-4.26, -3.04, 36.4], [-4.27, -3.03, 34.32], [-2.15, -3.72, 34.34], [-2.17, -3.77, 32.23], [-4.26, -3.04, 32.22], [-4.26, -2.97, 30.14], [-2.15, -3.72, 30.24], [-0.66, -6.43, 40.47], [-2.77, -5.75, 40.63], [-2.77, -5.75, 38.49], [-0.67, -6.43, 38.51], [-0.67, -6.42, 36.42], [-2.77, -5.75, 36.4], [-2.8, -5.74, 34.3], [-0.67, -6.43, 34.32], [-0.67, -6.43, 32.19], [-2.79, -5.74, 32.16], [-2.88, -5.68, 30.07], [-0.68, -6.41, 30.1], [0.82, -9.14, 40.47], [-1.28, -8.46, 40.63], [-1.29, -8.46, 38.49], [0.82, -9.14, 38.51], [0.82, -9.13, 36.42], [-1.28, -8.46, 36.4], [-1.28, -8.45, 34.3], [0.82, -9.13, 34.33], [0.76, -9.07, 32.23], [-1.3, -8.44, 32.15], [-1.41, -8.39, 30.04], [0.86, -9.21, 30.14], [-6.36, -2.36, 40.47], [-1.53, -1.68, 40.63], [-1.53, -1.69, 38.49], [-6.36, -2.36, 38.51], [-6.37, -2.36, 36.42], [-1.53, -1.68, 36.4], [-1.54, -1.68, 34.3], [-6.36, -2.36, 34.35], [-6.34, -2.41, 32.28], [-1.52, -1.68, 32.22], [-1.49, -1.7, 30.29], [-6.34, -2.28, 30.26], [-4.88, -5.07, 40.47], [-0.04, -4.39, 40.63], [-0.05, -4.39, 38.49], [-4.88, -5.07, 38.51], [-4.88, -5.07, 36.42], [-0.05, -4.39, 36.4], [-0.02, -4.42, 34.32], [-4.88, -5.07, 34.33], [-4.9, -5.11, 32.21], [-0.05, -4.41, 32.21], [0.0, -4.45, 30.11], [-4.89, -5.09, 30.11], [-3.39, -7.78, 40.47], [-5.49, -7.1, 40.63], [-5.5, -7.1, 38.49], [-3.39, -7.78, 38.51], [-3.39, -7.78, 36.42], [-5.5, -7.1, 36.4], [-5.5, -7.11, 34.3], [-3.4, -7.78, 34.33], [-3.36, -7.74, 32.24], [-5.5, -7.11, 32.16], [-5.44, -7.26, 29.97], [-3.39, -7.8, 30.16], [-3.64, -1.01, 40.47], [-5.74, -0.33, 40.63], [-5.74, -0.33, 38.49], [-3.64, -1.01, 38.51], [-3.64, -1.0, 36.42], [-5.74, -0.33, 36.4], [-5.74, -0.32, 34.31], [-3.64, -1.0, 34.34], [-3.61, -0.98, 32.25], [-5.74, -0.32, 32.24], [-5.72, -0.35, 30.31], [-3.67, -0.95, 30.18]], "largest_force_eV_per_A": 0.034}, "notes_on_the_results": {"warnings": ["The Fermi level has reached r²SCAN's own conduction band, whose carriers hold it back, so the barriers are less sure. The edges are read just behind the relaxed atoms."]}, "run_times": ["structure search with the learned potential PET-MAD and D3 (210 atoms): 499 s on 16 vCPUs (AMD EPYC).", "r²SCAN+rVV10 potentials and edges of a bulk crystal in our DFT code (9 atoms): 6 s on 16 vCPUs (AMD EPYC).", "HSE06 band edges of a bulk crystal in our DFT code (9 atoms): 11 s on 16 vCPUs (Intel Xeon).", "r²SCAN+rVV10 relaxation of a slab in our DFT code, 3 runs (84 to 210 atoms): 28 to 573 s each on 16 vCPUs (AMD EPYC).", "r²SCAN+rVV10 single point of a slab in our DFT code (210 atoms): 453 s on 60 vCPUs (Intel Xeon).", "r²SCAN+rVV10 single point of a slab in our DFT code, 2 runs (84 to 126 atoms): 36 to 219 s each on 16 vCPUs (AMD EPYC)."]}